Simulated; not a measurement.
{"formula": "Sc2RhIn8", "space_group": "P4/mmm", "property": "plasma frequency and Fermi velocity", "method": {"name": "r²SCAN", "program": "The DFT code and BoltzTraP2 26.3.1", "known_error": "In our tests on 28 metals, its plasma frequencies missed the measured ones by 13% in the median and were mostly too high, most of all in the magnets Fe and FeSn, at 1.7 and 2.6 times the measured."}, "notes": ["BoltzTraP2 interpolated the bands from 550 irreducible k-points. The sums over the Fermi surface are at 300 K, without spin–orbit coupling. The plasma frequency is Drude's, unscreened. All electrons are taken to have one mean free path λ, which isn't calculated. Correlations that make electrons heavier are left out."], "values": {"plasma_frequency_eV": 4.54, "rms_fermi_velocity_1e5_m_per_s": 7.14, "resistivity_times_mean_free_path_1e-16_ohm_m2": 18.0, "lowest_plasma_frequency_eV": 3.53, "highest_plasma_frequency_eV": 4.96, "resistivity_times_mean_free_path_along_best_axis_1e-16_ohm_m2": 15.4, "resistivity_times_mean_free_path_along_worst_axis_1e-16_ohm_m2": 27.0}, "structure": {"cell": {"a": 4.536, "c": 11.824}, "sites": [["Sc", "2g", 0, 0, 0.3119], ["Rh", "1a", 0, 0, 0], ["In", "2e", 0, 0.5, 0.5], ["In", "2h", 0.5, 0.5, 0.3096], ["In", "4i", 0, 0.5, 0.1275]], "relaxed_in": "r²SCAN", "starting_structure": "a guess, made by putting other elements into a known structure and scaling its cell"}, "ground_state": {"method": "r²SCAN", "program": "dft", "energy_above_hull_meV_per_atom": 0, "magnetic_order": "none"}, "notes_on_the_results": {"notes": ["The plasma frequency is 4.96 eV in the ab plane and 3.53 along c, with a root mean square of 4.54. On their own k-mesh, these sums have 0.34 states per eV and atom at the Fermi level.", "The resistivity times λ is 15.4 × 10⁻¹⁶ Ω m² in the ab plane and 27.0 along c, with a harmonic mean of 18.0."]}, "run_times": {"this_property": ["r²SCAN single point with band energies (11 atoms, 196 k-points, bands at 42 k-points): 22 s on 4 vCPUs (AMD EPYC).", "r²SCAN single point with band energies, 6 runs (11 atoms, 196 k-points): from 10 s (bands at 93 k-points) to 24 s (bands at 550 k-points) on 16 vCPUs (AMD EPYC), summing to 96 s.", "BoltzTraP2, band interpolation and Boltzmann transport, 4 runs (11 atoms, 6 bands): from 5 s (93 irreducible k-points) to 7 s (550 irreducible k-points) on 4 vCPUs (AMD EPYC), summing to 26 s.", "Together these used 29 vCPU-minutes."]}}